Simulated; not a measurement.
{"material": "P-3m1 MgCl₂(0001) on F-43m CdTe(110)", "family": "junctions of semiconductors and insulators", "design": {"substrate": "CdTe", "film": "MgCl2", "fit": 1}, "method": "One abrupt interface between two stoichiometric slabs in vacuum, at 0 K, with the film strained to the substrate. Indices are on the axes of each space group's standard setting. Each crystal was relaxed beforehand in r²SCAN+rVV10 in VASP. The learned potential PET-MAD ranked its faces and endings, and with D3 chose the arrangement, and but for magnetic metals and some other magnets set the film's thinning and inner displacements and each slab's far face, which DFT holds as they are. r²SCAN+rVV10 in our DFT code (PAW, 480 eV, dipole correction) relaxed up to 6 Å on each side of the interface, and the same atoms of each slab alone, for up to three pairs of endings. The values are those of the pair with the highest work of separation less the cost of its two cuts, which is the potential's less what the bare slabs gain in DFT. Band edges are those of the unstrained bulk crystals in HSE06, plus any spin–orbit shift from r²SCAN in VASP, lined up by the atoms' potentials in each slab's middle, and followed to the interface along any field there.", "check_against_measurements": {"summary": "The valence offsets were compared with published measurements on 103 pairs, whatever face was measured, and the conduction offsets on 40, many of them derived from measured gaps. They were 0.91 and 0.93 eV off (root mean square). Half of the valence offsets were within 0.38 eV, but 19 missed by over 1 eV, and the worst by 3.9 eV. Sorted afterwards, those with a face that is said to be made neutral by a partly filled plane, or with a warning of a field, did no better than predicting no change, and those with a gap of over 6 eV were about 1.2 eV off. The work and the dipole are unchecked. About a fifth of the library was added after this comparison: most of its magnets, ordered alloys and semimetals, every crystal of over 24 atoms, and those with Pr, Nd or a noble gas.", "properties": {"valence offset": {"bar": "missed, with a mean error in a change of 0.92 eV, against a bar of 0.35 and 1.76 for predicting no change", "least_change_taken_as_resolved": "0.95 eV"}, "conduction offset": {"bar": "missed, with a mean error in a change of 0.70 eV, against a bar of 0.35 and 1.42 for predicting no change", "least_change_taken_as_resolved": "0.95 eV"}}}, "known_limit": "Our DFT code often warns that a k-mesh, which is shifted off Γ, lacks the crystal's symmetry. For 107 bulk crystals with that warning, the HSE06 gaps were within 0.1 eV of VASP's. Its effect on the slabs is untested.", "warnings": ["Nothing tests how far the two crystals would react in time, or whether this interface could be grown. Other faces, endings or oxygen contents can give very different values."], "substrate": {"formula": "CdTe", "space_group": "F-43m", "lattice_lengths_A": [6.527, 6.527, 6.527], "face": "(110)", "cells_in_the_ending": 1, "outer_planes_before_relaxing": "CdTe, CdTe at 2.3 Å", "on_the_relaxed_bare_face": "each element's outermost atom lies at a depth of 0.0 Å for Te and 0.8 Å for Cd", "hse06_gap_eV": 1.29, "r2scan_rvv10_gap_without_spin_orbit_coupling_eV": 1.17, "spin_orbit_coupling_included": true, "bare_ionisation_energy_eV": 5.45, "bare_electron_affinity_eV": 4.16}, "film": {"formula": "MgCl2", "space_group": "P-3m1", "lattice_lengths_A": [3.615, 3.615, 5.845], "face": "(0001)", "cells_in_the_ending": 1, "outer_planes_before_relaxing": "Cl, Mg at 1.4 Å, Cl at 2.7 Å", "on_the_relaxed_bare_face": "each element's outermost atom lies at a depth of 0.0 Å for Cl and 1.4 Å for Mg", "note": "The lattice lengths are the unstrained crystal's, and the bare levels the strained film's.", "hse06_gap_eV": 7.0, "r2scan_rvv10_gap_without_spin_orbit_coupling_eV": 6.38, "spin_orbit_coupling_included": false, "bare_ionisation_energy_eV": 8.93, "bare_electron_affinity_eV": 1.93}, "fit": "8 cells of MgCl₂(0001) on 3 of CdTe(110), with [1-100] along [001], in 90.4 Å² and 156 atoms; the film is strained by +4.2% and −4.2% in the plane and +0.3% along its normal", "values": {"valence_offset_eV": -3.55, "conduction_offset_eV": 2.16, "work_of_separation_J_per_m2": 0.14, "shortest_distance_across_A": 3.76, "interface_dipole_eV": -0.07, "alignment": "straddling (type I), with the lower conduction edge in CdTe and the higher valence edge in CdTe"}, "standard_errors": {}, "definitions": {"valence_offset_eV": "The film's valence edge less the substrate's.", "conduction_offset_eV": "The film's conduction edge less the substrate's.", "work_of_separation_J_per_m2": "The energy to part the interface into two relaxed slabs, with the film still strained.", "shortest_distance_across_A": "The shortest distance between an atom of the substrate and one of the film.", "interface_dipole_eV": "How far joining raises the film's levels against the substrate's, from where a common vacuum level puts them."}, "search": ["the learned potential PET-MAD, with D3's dispersion, relaxed 32 placings, and has a work of separation of 0.17 J/m² for this one", "CdTe ends, before relaxing and in one cell of its face, in CdTe, CdTe at 2.3 Å", "MgCl₂ ends, before relaxing and in one cell of its face, in Cl, Mg at 1.4 Å, Cl at 2.7 Å"], "other_endings": [], "bonding": "shortest distance across 3.76 Å (Cl–Te, the film's atom first); contacts within 1.17 times their covalent radii and 0.7 Å of both atoms' shortest: none", "structure": {"cell_A": [[0.0, 6.527, 0.0], [-13.846, 0.0, 0.0], [0.0, 0.0, 60.48]], "symbols": "Cd Te Cd Te Cd Te Cd Te Cd Te Cd Te Cd Te Cd Te Cd Te Cd Te Cd Te Cd Te Cd Te Cd Te Cd Te Cd Te Cd Te Cd Te Cd Te Cd Te Cd Te Cd Te Cd Te Cd Te Cd Te Cd Te Cd Te Cd Te Cd Te Cd Te Cl Mg Cl Cl Mg Cl Cl Mg Cl Cl Mg Cl Cl Mg Cl Cl Mg Cl Cl Mg Cl Cl Mg Cl Cl Mg Cl Cl Mg Cl Cl Mg Cl Cl Mg Cl Cl Mg Cl Cl Mg Cl Cl Mg Cl Cl Mg Cl Cl Mg Cl Cl Mg Cl Cl Mg Cl Cl Mg Cl Cl Mg Cl Cl Mg Cl Cl Mg Cl Cl Mg Cl Cl Mg Cl Cl Mg Cl Cl Mg Cl Cl Mg Cl Cl Mg Cl Cl Mg Cl Cl Mg Cl Cl Mg Cl", "substrate_atoms": 60, "positions_from_the_learned_potential_A": [[-6.93, 3.73, 8.71], [-9.23, 5.04, 7.9], [-9.23, 6.46, 10.32], [-6.93, 1.58, 10.45], [-6.92, 3.26, 12.72], [-9.23, 4.9, 12.72], [-9.23, 6.53, 15.02], [-6.92, 1.63, 15.02], [-6.92, 3.26, 17.33], [-9.23, 4.9, 17.33], [-9.23, 0.0, 19.64], [-6.92, 1.63, 19.64], [-6.92, 3.26, 21.95], [-9.23, 4.9, 21.95], [-9.23, 0.0, 24.25], [-6.92, 1.63, 24.25], [-6.93, 3.2, 26.66], [-9.23, 4.85, 26.51], [-9.24, 0.46, 28.3], [-6.92, 1.76, 29.04], [-2.31, 3.73, 8.71], [-4.62, 5.04, 7.9], [-4.62, 6.46, 10.32], [-2.31, 1.58, 10.45], [-2.31, 3.26, 12.72], [-4.62, 4.9, 12.72], [-4.62, 6.53, 15.02], [-2.31, 1.63, 15.02], [-2.31, 3.26, 17.33], [-4.62, 4.9, 17.33], [-4.62, 0.0, 19.64], [-2.31, 1.63, 19.64], [-2.31, 3.26, 21.95], [-4.62, 4.9, 21.95], [-4.62, 0.0, 24.25], [-2.31, 1.63, 24.25], [-2.31, 3.19, 26.66], [-4.62, 4.84, 26.51], [-4.62, 0.45, 28.28], [-2.32, 1.77, 29.06], [-11.54, 3.73, 8.71], [-0.0, 5.04, 7.9], [-0.0, 6.46, 10.32], [-11.54, 1.58, 10.45], [-11.54, 3.26, 12.72], [0.0, 4.9, 12.72], [-13.85, 6.53, 15.02], [-11.54, 1.63, 15.02], [-11.54, 3.26, 17.33], [-13.85, 4.9, 17.33], [0.0, 0.0, 19.64], [-11.54, 1.63, 19.64], [-11.54, 3.26, 21.95], [0.0, 4.9, 21.95], [0.0, 0.0, 24.25], [-11.54, 1.63, 24.25], [-11.54, 3.2, 26.65], [-0.01, 4.84, 26.51], [-0.02, 0.46, 28.28], [-11.55, 1.76, 29.04], [-4.05, 5.72, 52.58], [-2.32, 4.62, 51.2], [-2.32, 0.26, 49.84], [-4.05, 5.61, 46.77], [-2.32, 4.51, 45.4], [-2.32, 0.16, 44.04], [-4.05, 5.61, 40.91], [-2.32, 4.51, 39.54], [-2.32, 0.16, 38.17], [-4.05, 5.5, 35.1], [-2.32, 4.39, 33.74], [-2.32, 0.02, 32.36], [-7.51, 5.72, 52.58], [-5.78, 4.62, 51.2], [-5.78, 0.26, 49.84], [-7.51, 5.61, 46.77], [-5.78, 4.51, 45.4], [-5.78, 0.16, 44.04], [-7.51, 5.61, 40.91], [-5.78, 4.51, 39.54], [-5.78, 0.16, 38.17], [-7.51, 5.53, 35.09], [-5.78, 4.4, 33.75], [-5.77, 0.04, 32.34], [-5.78, 2.45, 52.58], [-4.05, 1.36, 51.2], [-4.05, 3.52, 49.84], [-5.78, 2.35, 46.77], [-4.05, 1.25, 45.4], [-4.05, 3.42, 44.04], [-5.78, 2.35, 40.91], [-4.05, 1.25, 39.54], [-4.05, 3.42, 38.17], [-5.79, 2.24, 35.09], [-4.05, 1.14, 33.74], [-4.06, 3.31, 32.35], [-10.97, 5.72, 52.58], [-9.24, 4.62, 51.2], [-9.24, 0.26, 49.84], [-10.97, 5.61, 46.77], [-9.24, 4.51, 45.4], [-9.24, 0.16, 44.04], [-10.97, 5.61, 40.91], [-9.24, 4.51, 39.54], [-9.24, 0.16, 38.17], [-10.98, 5.53, 35.1], [-9.25, 4.41, 33.77], [-9.24, 0.05, 32.33], [-9.24, 2.45, 52.58], [-7.51, 1.36, 51.2], [-7.51, 3.52, 49.84], [-9.24, 2.35, 46.77], [-7.51, 1.25, 45.4], [-7.51, 3.42, 44.04], [-9.24, 2.35, 40.91], [-7.51, 1.25, 39.54], [-7.51, 3.42, 38.17], [-9.25, 2.23, 35.1], [-7.51, 1.15, 33.72], [-7.52, 3.34, 32.37], [-0.59, 5.72, 52.58], [-12.71, 4.62, 51.2], [-12.7, 0.26, 49.84], [-0.58, 5.61, 46.77], [-12.7, 4.51, 45.4], [-12.7, 0.16, 44.04], [-0.58, 5.61, 40.91], [-12.7, 4.51, 39.54], [-12.7, 0.16, 38.17], [-0.59, 5.5, 35.1], [-12.71, 4.4, 33.75], [-12.72, 0.04, 32.34], [-12.7, 2.45, 52.58], [-10.98, 1.36, 51.2], [-10.97, 3.52, 49.84], [-12.7, 2.35, 46.77], [-10.97, 1.25, 45.4], [-10.97, 3.42, 44.04], [-12.7, 2.35, 40.91], [-10.97, 1.25, 39.54], [-10.97, 3.42, 38.17], [-12.71, 2.23, 35.09], [-10.98, 1.15, 33.72], [-10.97, 3.33, 32.38], [-2.32, 2.45, 52.58], [-0.59, 1.36, 51.2], [-0.59, 3.52, 49.84], [-2.32, 2.35, 46.77], [-0.58, 1.25, 45.4], [-0.58, 3.42, 44.04], [-2.32, 2.35, 40.91], [-0.58, 1.25, 39.54], [-0.58, 3.42, 38.17], [-2.32, 2.23, 35.09], [-0.59, 1.14, 33.73], [-0.59, 3.31, 32.35]], "relaxed_positions_A": [[-6.93, 3.73, 8.71], [-9.23, 5.04, 7.9], [-9.23, 6.46, 10.32], [-6.93, 1.58, 10.45], [-6.92, 3.26, 12.72], [-9.23, 4.9, 12.72], [-9.23, 6.53, 15.02], [-6.92, 1.63, 15.02], [-6.92, 3.26, 17.33], [-9.23, 4.9, 17.33], [-9.23, 0.0, 19.64], [-6.92, 1.63, 19.64], [-6.92, 3.26, 21.95], [-9.23, 4.9, 21.95], [-9.23, 0.0, 24.25], [-6.92, 1.63, 24.25], [-6.93, 3.19, 26.63], [-9.23, 4.84, 26.52], [-9.24, 0.45, 28.28], [-6.92, 1.76, 29.03], [-2.31, 3.73, 8.71], [-4.62, 5.04, 7.9], [-4.62, 6.46, 10.32], [-2.31, 1.58, 10.45], [-2.31, 3.26, 12.72], [-4.62, 4.9, 12.72], [-4.62, 6.53, 15.02], [-2.31, 1.63, 15.02], [-2.31, 3.26, 17.33], [-4.62, 4.9, 17.33], [-4.62, 0.0, 19.64], [-2.31, 1.63, 19.64], [-2.31, 3.26, 21.95], [-4.62, 4.9, 21.95], [-4.62, 0.0, 24.25], [-2.31, 1.63, 24.25], [-2.31, 3.19, 26.63], [-4.62, 4.84, 26.52], [-4.61, 0.45, 28.27], [-2.31, 1.78, 29.05], [-11.54, 3.73, 8.71], [-0.0, 5.04, 7.9], [-0.0, 6.46, 10.32], [-11.54, 1.58, 10.45], [-11.54, 3.26, 12.72], [0.0, 4.9, 12.72], [-13.85, 6.53, 15.02], [-11.54, 1.63, 15.02], [-11.54, 3.26, 17.33], [-13.85, 4.9, 17.33], [0.0, 0.0, 19.64], [-11.54, 1.63, 19.64], [-11.54, 3.26, 21.95], [0.0, 4.9, 21.95], [0.0, 0.0, 24.25], [-11.54, 1.63, 24.25], [-11.54, 3.19, 26.63], [-0.01, 4.84, 26.52], [-0.02, 0.45, 28.27], [-11.55, 1.76, 29.03], [-4.05, 5.72, 52.6], [-2.32, 4.63, 51.23], [-2.32, 0.27, 49.86], [-4.05, 5.62, 46.8], [-2.32, 4.52, 45.43], [-2.32, 0.16, 44.06], [-4.05, 5.62, 40.94], [-2.32, 4.52, 39.57], [-2.32, 0.16, 38.2], [-4.05, 5.5, 35.12], [-2.32, 4.39, 33.74], [-2.32, 0.02, 32.38], [-7.52, 5.72, 52.6], [-5.79, 4.63, 51.23], [-5.78, 0.27, 49.86], [-7.51, 5.62, 46.8], [-5.78, 4.52, 45.43], [-5.78, 0.16, 44.06], [-7.51, 5.62, 40.94], [-5.78, 4.52, 39.57], [-5.78, 0.16, 38.2], [-7.51, 5.53, 35.12], [-5.78, 4.41, 33.75], [-5.78, 0.04, 32.36], [-5.78, 2.46, 52.6], [-4.06, 1.36, 51.23], [-4.05, 3.53, 49.86], [-5.78, 2.35, 46.8], [-4.05, 1.26, 45.43], [-4.05, 3.43, 44.06], [-5.78, 2.35, 40.94], [-4.05, 1.26, 39.57], [-4.05, 3.43, 38.2], [-5.78, 2.24, 35.11], [-4.05, 1.14, 33.74], [-4.06, 3.31, 32.36], [-10.98, 5.72, 52.6], [-9.25, 4.63, 51.23], [-9.25, 0.27, 49.86], [-10.97, 5.62, 46.8], [-9.24, 4.52, 45.43], [-9.24, 0.16, 44.06], [-10.97, 5.62, 40.94], [-9.24, 4.52, 39.57], [-9.24, 0.16, 38.2], [-10.98, 5.53, 35.12], [-9.25, 4.42, 33.77], [-9.25, 0.06, 32.35], [-9.25, 2.46, 52.6], [-7.52, 1.36, 51.23], [-7.52, 3.53, 49.86], [-9.24, 2.35, 46.8], [-7.51, 1.26, 45.43], [-7.51, 3.43, 44.06], [-9.24, 2.35, 40.94], [-7.51, 1.26, 39.57], [-7.51, 3.43, 38.2], [-9.24, 2.24, 35.12], [-7.51, 1.16, 33.72], [-7.53, 3.34, 32.39], [-0.59, 5.72, 52.6], [-12.71, 4.63, 51.23], [-12.71, 0.27, 49.86], [-0.59, 5.62, 46.8], [-12.7, 4.52, 45.43], [-12.7, 0.16, 44.06], [-0.59, 5.62, 40.94], [-12.7, 4.52, 39.57], [-12.7, 0.16, 38.2], [-0.59, 5.5, 35.12], [-12.71, 4.41, 33.75], [-12.71, 0.04, 32.36], [-12.71, 2.46, 52.6], [-10.98, 1.36, 51.23], [-10.98, 3.53, 49.86], [-12.7, 2.35, 46.8], [-10.97, 1.26, 45.43], [-10.97, 3.43, 44.06], [-12.7, 2.35, 40.94], [-10.97, 1.26, 39.57], [-10.97, 3.43, 38.2], [-12.71, 2.24, 35.11], [-10.98, 1.16, 33.72], [-10.97, 3.34, 32.39], [-2.32, 2.46, 52.6], [-0.59, 1.36, 51.23], [-0.59, 3.53, 49.86], [-2.32, 2.35, 46.8], [-0.59, 1.26, 45.43], [-0.59, 3.43, 44.06], [-2.32, 2.35, 40.94], [-0.59, 1.26, 39.57], [-0.59, 3.43, 38.2], [-2.32, 2.23, 35.11], [-0.59, 1.14, 33.73], [-0.58, 3.31, 32.36]], "largest_force_eV_per_A": 0.021}, "run_times": ["structure search with the learned potential PET-MAD and D3 (156 atoms): 258 s on 16 vCPUs (AMD EPYC).", "r²SCAN+rVV10 potentials and edges of a bulk crystal in our DFT code, 2 runs (2 to 3 atoms): 4 s each on 16 vCPUs (AMD EPYC).", "HSE06 band edges of a bulk crystal in our DFT code, 2 runs (2 to 3 atoms): 5 to 9 s each on 16 vCPUs (AMD EPYC).", "r²SCAN+rVV10 relaxation of a slab in our DFT code, 3 runs (60 to 156 atoms): 41 to 489 s each on 16 vCPUs (AMD EPYC).", "r²SCAN+rVV10 single point of a slab in our DFT code, 3 runs (60 to 156 atoms): 47 to 247 s each on 16 vCPUs (AMD EPYC, Intel Xeon)."]}